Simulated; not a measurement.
{"formula": "PoF4", "space_group": "I4_1/amd", "property": "band gap", "method": {"name": "HSE06, without phonons or spin–orbit coupling, but for the values that name the coupling", "program": "dft", "known_error": "We have no test against measurement on compounds of Po or At, and in our tests on 56 of Tl, Pb or Bi, HSE06 without spin–orbit coupling missed the measured gap by 0.5 eV on average, and was usually too wide."}, "notes": ["HSE06's band edges were sought on its k-mesh, at points where the ground state's bands lie at or near their edges, and where its own levels pointed to a narrower gap. So a place that symmetry doesn't fix is usually taken from those bands, and is only rough.", "The change that spin–orbit coupling makes to the gap is from HSE06 made self-consistent with it.", "In our tests on 16 gaps under 4 eV, HSE06 with the coupling was 0.2 eV narrower than measured on average, and it can be 1 eV narrower in an ionic crystal.", "Coordinates of k are in the reciprocal axes of the conventional cell.", "The remaining notes are on the crystal's structure and ground state.", "Nearly all the compounds of Po from which the hull is built are copies of like elements' compounds, so a missing competing phase is likelier than usual."], "structure": {"origin_choice": 2, "cell": {"a": 6.955, "c": 5.887}, "sites": [["Po", "4a", 0, 0.75, 0.125], ["F", "16h", 0, 0.062, 0.1939]], "relaxed_in": "r²SCAN", "starting_structure": "a guess, made by putting other elements into another crystal's structure, with its cell estimated from like compounds, by learned potentials and a fit to DFT's volumes"}, "values": {"band_gap_eV": 5.59, "gap_type": "indirect", "valence_top_at": "near k = (0.29, 0.29, 0)", "conduction_bottom_at": "near k = (0, 0, 0.2)", "least_direct_gap_eV": 5.67, "least_direct_gap_at": "Γ", "band_gap_with_spin_orbit_eV": 4.56, "least_direct_gap_with_spin_orbit_eV": 4.62}, "ground_state": {"method": "r²SCAN", "program": "dft", "energy_above_hull_meV_per_atom": 51, "band_gap_eV": 4.77, "band_gap_with_spin_orbit_eV": 3.76, "magnetic_order": "none"}, "notes_on_the_results": {"notes": ["The remaining notes are on the crystal's structure and ground state.", "The crystal lies 51 meV per atom above another structure of this formula, one built by analogy with a form of ZrF₄, in space group P2_1/c."]}, "run_times": {"this_property": ["HSE06 single point with band energies, 2 runs (10 atoms): 16 s (3×3×3 k-mesh, bands at 4 k-points) and 32 s (32 k-points, bands at 2 k-points) on 16 vCPUs (Intel Xeon).", "HSE06+SOC single point with band energies (10 atoms, 3×3×3 k-mesh, bands at 4 k-points): 1.7 min on 16 vCPUs (Intel Xeon).", "Together these used 40 vCPU-minutes."]}}